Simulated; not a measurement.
{"material": "Fm-3m HoTe(100) on Pmc2₁ ScAlN₂(010) [wurtzite (10-10)]", "family": "metals on semiconductors and insulators", "design": {"substrate": "ScAlN2", "film": "HoTe", "fit": 1}, "method": "One abrupt interface between two stoichiometric slabs in vacuum, at 0 K, with the film strained to the substrate. Indices are on the axes of each space group's standard setting. Each crystal was relaxed beforehand in r²SCAN+rVV10 in VASP. The learned potential PET-MAD ranked its faces and endings, and with D3 chose the arrangement, and but for magnetic metals and some other magnets set the film's thinning and inner displacements and each slab's far face, which DFT holds as they are. r²SCAN+rVV10 in our DFT code (PAW, 480 eV, dipole correction) relaxed up to 6 Å on each side of the interface, and the same atoms of each slab alone, for up to three pairs of endings. The values are those of the pair with the highest work of separation less the cost of its two cuts, which is the potential's less what the bare slabs gain in DFT. Band edges are those of the unstrained bulk crystals in HSE06, plus any spin–orbit shift from r²SCAN in VASP, lined up by the atoms' potentials in each slab's middle, and followed to the interface along any field there.", "check_against_measurements": {"summary": "The barriers were compared with published measurements on 249 pairs, whatever face was measured and with a pair's two barriers related by its measured gap, and were 0.45 eV off for electrons and 0.53 for holes (root mean square), with the largest misses on wide gaps. Their differences between two substrates under one metal beat predicting none, though for electrons only narrowly without the gaps of over 5 eV, but those between two metals on one substrate didn't: they were 0.44 eV off against 0.38, though 70% of those measured at 0.2 eV or more had the right sign. The works were compared with those of 62 pairs, mostly from liquid drops on ceramics or glass and then raised by 28% (the median by which the solid metals' calculated surface energies exceed their liquids' measured surface tensions), and were 0.76 J/m² too high on average, most of all on nitrides, SiC and diamond, and their differences were worse than predicting none (1.04 against 0.54 J/m²). The dipole is unchecked. Where two metals' barriers were calculated to differ by 0.65 eV or more, the measured difference was typically a third of that, so a ranking of metals is the calculation's, and may not hold in real contacts. The 25 electron barriers that were calculated at 0.6 eV or less, with 1.5 eV or more for holes, were 0.5 eV too low on average. About a fifth of the library was added after this comparison: most of its magnets, ordered alloys and semimetals, every crystal of over 24 atoms, and those with Pr, Nd or a noble gas. Eleven electron barriers with those metals, seven of them Cr's, were then 0.77 eV off, or 0.43 without Cr on BN, which was 2.2 eV too low. Three more were stopped unfinished.", "properties": {"electron barrier": {"bar": "missed, with an error in a change of substrate of 0.63 eV, against a bar of 0.40 and 1.31 for predicting no change", "least_change_taken_as_resolved": "0.65 eV"}, "hole barrier": {"bar": "missed, with an error in a change of substrate of 0.80 eV, against a bar of 0.40 and 1.71 for predicting no change", "least_change_taken_as_resolved": "0.8 eV"}}, "failed": {"a barrier's change between two metals on one substrate": "an error of 0.44 eV, against a bar of 0.40 and 0.38 for predicting no change", "work of separation": "an error in a change of 1.04 J/m², against a bar of 0.45 and 0.54 for predicting no change"}}, "known_limit": "Against measurements of liquid metals on crystals with a gap, this method's works of separation did worse than predicting no change. They are those of ideal, clean faces, and can be many times the measured ones, above all on diamond, SiC and nitrides. Where our DFT code holds a lanthanide's 4f shell in the core, it uses pslibrary's PAW files with an added f projector. That projector was set by agreement with VASP, so a repeat in VASP isn't wholly independent.", "warnings": ["Under this face, ScAlN₂'s ordered cell has planes with unlike shares of Sc and Al, where a random alloy's are alike. So its bare levels and the values belong to this ordering and ending, and needn't be the alloy's.", "The 4f electrons of Ho are held in the core, as for a trivalent atom, by pslibrary's PAW files with an added f projector that was set by agreement with VASP.", "ScAlN₂ is a small ordered cell, which stands for a crystal whose mixed atoms are usually disordered. Its gap and band edges may differ from a random one's by a few tenths of an eV.", "Nothing tests how far the two crystals would react in time, or whether this interface could be grown. Other faces, endings or oxygen contents can give very different values."], "caution": "Some of these results are doubtful; see the notes after them.", "substrate": {"formula": "ScAlN2", "space_group": "Pmc2_1", "lattice_lengths_A": [3.322, 5.916, 4.934], "face": "(010)", "cells_in_the_ending": 1, "outer_planes_before_relaxing": "ScN, AlN at 1.0 Å, AlN at 2.8 Å", "on_the_relaxed_bare_face": "each element's outermost atom lies at a depth of 0.0 Å for Sc, 0.0 Å for N and 0.9 Å for Al", "hse06_gap_eV": 4.21, "r2scan_rvv10_gap_without_spin_orbit_coupling_eV": 3.37, "spin_orbit_coupling_included": false, "bare_ionisation_energy_eV": 4.51, "bare_electron_affinity_eV": 0.3}, "film": {"formula": "HoTe", "space_group": "Fm-3m", "lattice_lengths_A": [6.089, 6.089, 6.089], "face": "(100)", "cells_in_the_ending": 1, "outer_planes_before_relaxing": "HoTe, HoTe at 3.0 Å", "on_the_relaxed_bare_face": "each element's outermost atom lies at a depth of 0.0 Å for Te and 0.6 Å for Ho", "note": "The lattice lengths are the unstrained crystal's, and the bare levels the strained film's.", "bare_work_function_eV": 3.09}, "fit": "5 cells of HoTe(100) on 6 of ScAlN₂(010), with [031] along [001], in 98.3 Å² and 232 atoms; the film is strained by +3.5% and +2.5% in the plane and −0.6% along its normal", "values": {"electron_barrier_eV": 1.14, "hole_barrier_eV": 3.06, "work_of_separation_J_per_m2": 1.56, "shortest_distance_across_A": 2.23, "interface_dipole_eV": 1.64}, "standard_errors": {}, "definitions": {"electron_barrier_eV": "The substrate's conduction edge less the Fermi level.", "hole_barrier_eV": "The Fermi level less the substrate's valence edge.", "work_of_separation_J_per_m2": "The energy to part the interface into two relaxed slabs, with the film still strained.", "shortest_distance_across_A": "The shortest distance between an atom of the substrate and one of the film.", "interface_dipole_eV": "How far joining raises the film's levels against the substrate's, from where a common vacuum level puts them."}, "search": ["the learned potential PET-MAD, with D3's dispersion, relaxed 32 placings, and has a work of separation of 1.43 J/m² for this one", "ScAlN₂ ends, before relaxing and in one cell of its face, in ScN, AlN at 1.0 Å, AlN at 2.8 Å", "HoTe ends, before relaxing and in one cell of its face, in HoTe, HoTe at 3.0 Å", "ScAlN₂'s indices are on its ordered cell's axes, and its (010) is the (10-10) face of its parent wurtzite", "the potential has no spin, and was given Y in place of Ho"], "other_endings": [], "bonding": "shortest distance across 2.23 Å (Ho–N, the film's atom first); contacts within 1.17 times their covalent radii and 0.7 Å of both atoms' shortest: Ho–N 6.1 per nm² at 2.23–2.50 Å, Ho–Al 2.0 per nm² at 2.91–2.93 Å, Te–Sc 5.1 per nm² at 3.02–3.31 Å, Ho–Sc 2.0 per nm² at 3.58–3.60 Å", "structure": {"cell_A": [[0.0, 9.868, 0.0], [-9.965, 0.0, 0.0], [0.0, 0.0, 48.0]], "symbols": "Sc N Al N N Al N Sc Sc N Al N N Al N Sc Sc N Al N N Al N Sc Sc N Al N N Al N Sc Sc N Al N N Al N Sc Sc N Al N N Al N Sc Sc N Al N N Al N Sc Sc N Al N N Al N Sc Sc N Al N N Al N Sc Sc N Al N N Al N Sc Sc N Al N N Al N Sc Sc N Al N N Al N Sc Sc N Al N N Al N Sc Sc N Al N N Al N Sc Sc N Al N N Al N Sc Sc N Al N N Al N Sc Sc N Al N N Al N Sc Sc N Al N N Al N Sc Sc N Al N N Al N Sc Sc N Al N N Al N Sc Sc N Al N N Al N Sc Sc N Al N N Al N Sc Sc N Al N N Al N Sc Sc N Al N N Al N Sc Ho Te Ho Te Ho Te Ho Te Ho Te Ho Te Ho Te Ho Te Ho Te Ho Te Ho Te Ho Te Ho Te Ho Te Ho Te Ho Te Ho Te Ho Te Ho Te Ho Te", "substrate_atoms": 192, "positions_from_the_learned_potential_A": [[-6.65, 9.84, 6.99], [-6.65, 2.86, 7.02], [-4.99, 2.43, 7.85], [-4.99, 0.51, 8.0], [-4.99, 2.97, 9.67], [-4.99, 4.84, 9.79], [-6.65, 0.31, 10.69], [-6.65, 2.47, 10.74], [-6.64, 0.0, 12.81], [-6.64, 2.77, 12.86], [-4.98, 2.38, 13.78], [-4.98, 0.5, 13.9], [-4.98, 2.96, 15.56], [-4.98, 4.84, 15.67], [-6.64, 0.31, 16.6], [-6.64, 2.47, 16.65], [-6.64, 0.0, 18.72], [-6.64, 2.77, 18.77], [-4.98, 2.38, 19.7], [-4.98, 0.5, 19.82], [-4.98, 2.96, 21.47], [-4.98, 4.84, 21.59], [-6.64, 0.31, 22.52], [-6.64, 2.47, 22.56], [-6.62, 0.01, 24.61], [-6.63, 2.81, 24.72], [-4.98, 2.4, 25.62], [-4.97, 0.53, 25.76], [-4.99, 2.94, 27.46], [-4.98, 4.83, 27.58], [-6.76, 0.29, 28.41], [-6.67, 2.47, 28.51], [-6.65, 4.9, 6.99], [-6.65, 7.8, 7.02], [-4.99, 7.37, 7.85], [-4.99, 5.45, 8.0], [-4.99, 7.9, 9.67], [-4.99, 9.78, 9.79], [-6.65, 5.24, 10.69], [-6.65, 7.41, 10.74], [-6.64, 4.94, 12.81], [-6.64, 7.71, 12.86], [-4.98, 7.31, 13.78], [-4.98, 5.43, 13.9], [-4.98, 7.9, 15.56], [-4.98, 9.78, 15.67], [-6.64, 5.24, 16.6], [-6.64, 7.4, 16.65], [-6.64, 4.94, 18.72], [-6.64, 7.71, 18.77], [-4.98, 7.31, 19.7], [-4.98, 5.43, 19.82], [-4.98, 7.9, 21.47], [-4.98, 9.78, 21.59], [-6.64, 5.24, 22.52], [-6.64, 7.4, 22.56], [-6.63, 4.95, 24.64], [-6.64, 7.7, 24.7], [-4.98, 7.32, 25.58], [-4.98, 5.44, 25.81], [-4.96, 7.97, 27.34], [-4.98, 9.83, 27.53], [-6.71, 5.31, 28.5], [-6.69, 7.49, 28.24], [-3.33, 9.84, 6.99], [-3.33, 2.86, 7.02], [-1.67, 2.43, 7.85], [-1.67, 0.51, 8.0], [-1.67, 2.97, 9.67], [-1.67, 4.84, 9.79], [-3.33, 0.31, 10.69], [-3.33, 2.47, 10.74], [-3.32, 0.0, 12.81], [-3.32, 2.77, 12.86], [-1.66, 2.38, 13.78], [-1.66, 0.5, 13.9], [-1.66, 2.96, 15.56], [-1.66, 4.84, 15.67], [-3.32, 0.31, 16.6], [-3.32, 2.47, 16.65], [-3.32, 0.0, 18.72], [-3.32, 2.77, 18.77], [-1.66, 2.38, 19.7], [-1.66, 0.5, 19.82], [-1.66, 2.96, 21.47], [-1.66, 4.84, 21.59], [-3.32, 0.31, 22.52], [-3.32, 2.47, 22.56], [-3.32, 0.01, 24.63], [-3.32, 2.79, 24.73], [-1.64, 2.37, 25.59], [-1.64, 0.5, 25.72], [-1.6, 2.89, 27.42], [-1.6, 4.78, 27.4], [-3.24, 0.29, 28.49], [-3.29, 2.47, 28.51], [-3.33, 4.9, 6.99], [-3.33, 7.8, 7.02], [-1.67, 7.37, 7.85], [-1.67, 5.45, 8.0], [-1.67, 7.9, 9.67], [-1.67, 9.78, 9.79], [-3.33, 5.24, 10.69], [-3.33, 7.41, 10.74], [-3.32, 4.94, 12.81], [-3.32, 7.71, 12.86], [-1.66, 7.31, 13.78], [-1.66, 5.43, 13.9], [-1.66, 7.9, 15.56], [-1.66, 9.78, 15.67], [-3.32, 5.24, 16.6], [-3.32, 7.4, 16.65], [-3.32, 4.94, 18.72], [-3.32, 7.71, 18.77], [-1.66, 7.31, 19.7], [-1.66, 5.43, 19.82], [-1.66, 7.9, 21.47], [-1.66, 9.78, 21.59], [-3.32, 5.24, 22.52], [-3.32, 7.4, 22.56], [-3.33, 4.94, 24.62], [-3.32, 7.7, 24.7], [-1.63, 7.31, 25.54], [-1.64, 5.42, 25.69], [-1.58, 7.94, 27.31], [-1.58, 9.82, 27.47], [-3.2, 5.17, 28.42], [-3.27, 7.3, 28.21], [-0.01, 9.84, 6.99], [-0.01, 2.86, 7.02], [-8.31, 2.43, 7.85], [-8.31, 0.51, 8.0], [-8.31, 2.97, 9.67], [-8.31, 4.84, 9.79], [-0.0, 0.31, 10.69], [-0.0, 2.47, 10.74], [0.0, 0.0, 12.81], [0.0, 2.77, 12.86], [-8.3, 2.38, 13.78], [-8.3, 0.5, 13.9], [-8.3, 2.96, 15.56], [-8.3, 4.84, 15.67], [0.0, 0.31, 16.6], [0.0, 2.47, 16.65], [0.0, 0.0, 18.72], [0.0, 2.77, 18.77], [-8.3, 2.38, 19.7], [-8.3, 0.5, 19.82], [-8.3, 2.96, 21.47], [-8.3, 4.84, 21.59], [0.0, 0.31, 22.52], [0.0, 2.47, 22.56], [-0.0, 0.0, 24.58], [-0.0, 2.79, 24.7], [-8.31, 2.42, 25.6], [-8.31, 0.55, 25.64], [-8.34, 2.95, 27.44], [-8.37, 4.85, 27.53], [-9.87, 0.28, 28.54], [-9.95, 2.46, 28.61], [-0.01, 4.9, 6.99], [-0.01, 7.8, 7.02], [-8.31, 7.37, 7.85], [-8.31, 5.45, 8.0], [-8.31, 7.9, 9.67], [-8.31, 9.78, 9.79], [-0.0, 5.24, 10.69], [-0.0, 7.41, 10.74], [0.0, 4.94, 12.81], [0.0, 7.71, 12.86], [-8.3, 7.31, 13.78], [-8.3, 5.43, 13.9], [-8.3, 7.9, 15.56], [-8.3, 9.78, 15.67], [0.0, 5.24, 16.6], [0.0, 7.4, 16.65], [0.0, 4.94, 18.72], [0.0, 7.71, 18.77], [-8.3, 7.31, 19.7], [-8.3, 5.43, 19.82], [-8.3, 7.9, 21.47], [-8.3, 9.78, 21.59], [0.0, 5.24, 22.52], [0.0, 7.4, 22.56], [-9.95, 4.92, 24.59], [-9.96, 7.71, 24.65], [-8.33, 7.28, 25.53], [-8.32, 5.41, 25.76], [-8.38, 7.94, 27.27], [-8.35, 9.82, 27.34], [-0.09, 5.26, 28.56], [-9.96, 7.46, 28.48], [-9.95, 7.67, 40.48], [-2.98, 8.65, 41.01], [-2.97, 8.65, 37.9], [-9.95, 7.66, 37.57], [-9.95, 7.66, 34.61], [-2.95, 8.67, 34.67], [-2.63, 9.43, 30.53], [-0.06, 7.62, 31.55], [-5.97, 9.64, 40.48], [-8.96, 0.76, 41.01], [-8.95, 0.75, 37.9], [-5.97, 9.64, 37.57], [-5.98, 9.64, 34.62], [-8.98, 0.73, 34.64], [-8.07, 9.74, 30.26], [-5.41, 9.57, 31.71], [-7.96, 3.72, 40.48], [-0.99, 4.71, 41.01], [-0.98, 4.7, 37.9], [-7.96, 3.72, 37.57], [-7.94, 3.64, 34.53], [-0.97, 4.72, 34.62], [-1.88, 5.35, 30.3], [-8.06, 2.82, 31.25], [-3.97, 5.69, 40.48], [-6.96, 6.68, 41.01], [-6.96, 6.68, 37.9], [-3.97, 5.69, 37.57], [-3.99, 5.69, 34.59], [-7.0, 6.66, 34.67], [-7.46, 5.69, 30.61], [-4.57, 5.8, 31.65], [-1.98, 1.74, 40.48], [-4.97, 2.73, 41.01], [-4.97, 2.73, 37.9], [-1.98, 1.74, 37.57], [-1.99, 1.8, 34.55], [-4.96, 2.73, 34.86], [-5.0, 2.75, 31.95], [-1.95, 2.42, 31.3]], "relaxed_positions_A": [[-6.65, 9.84, 6.99], [-6.65, 2.86, 7.02], [-4.99, 2.43, 7.85], [-4.99, 0.51, 8.0], [-4.99, 2.97, 9.67], [-4.99, 4.84, 9.79], [-6.65, 0.31, 10.69], [-6.65, 2.47, 10.74], [-6.64, 0.0, 12.81], [-6.64, 2.77, 12.86], [-4.98, 2.38, 13.78], [-4.98, 0.5, 13.9], [-4.98, 2.96, 15.56], [-4.98, 4.84, 15.67], [-6.64, 0.31, 16.6], [-6.64, 2.47, 16.65], [-6.64, 0.0, 18.72], [-6.64, 2.77, 18.77], [-4.98, 2.38, 19.7], [-4.98, 0.5, 19.82], [-4.98, 2.96, 21.47], [-4.98, 4.84, 21.59], [-6.64, 0.31, 22.52], [-6.64, 2.47, 22.56], [-6.63, 0.02, 24.64], [-6.64, 2.8, 24.7], [-4.98, 2.39, 25.63], [-4.97, 0.52, 25.76], [-5.0, 2.94, 27.42], [-4.99, 4.84, 27.63], [-6.76, 0.28, 28.43], [-6.62, 2.47, 28.57], [-6.65, 4.9, 6.99], [-6.65, 7.8, 7.02], [-4.99, 7.37, 7.85], [-4.99, 5.45, 8.0], [-4.99, 7.9, 9.67], [-4.99, 9.78, 9.79], [-6.65, 5.24, 10.69], [-6.65, 7.41, 10.74], [-6.64, 4.94, 12.81], [-6.64, 7.71, 12.86], [-4.98, 7.31, 13.78], [-4.98, 5.43, 13.9], [-4.98, 7.9, 15.56], [-4.98, 9.78, 15.67], [-6.64, 5.24, 16.6], [-6.64, 7.4, 16.65], [-6.64, 4.94, 18.72], [-6.64, 7.71, 18.77], [-4.98, 7.31, 19.7], [-4.98, 5.43, 19.82], [-4.98, 7.9, 21.47], [-4.98, 9.78, 21.59], [-6.64, 5.24, 22.52], [-6.64, 7.4, 22.56], [-6.63, 4.94, 24.67], [-6.64, 7.7, 24.67], [-4.98, 7.31, 25.6], [-4.98, 5.43, 25.81], [-4.96, 7.97, 27.34], [-4.97, 9.82, 27.57], [-6.72, 5.35, 28.52], [-6.7, 7.56, 28.29], [-3.33, 9.84, 6.99], [-3.33, 2.86, 7.02], [-1.67, 2.43, 7.85], [-1.67, 0.51, 8.0], [-1.67, 2.97, 9.67], [-1.67, 4.84, 9.79], [-3.33, 0.31, 10.69], [-3.33, 2.47, 10.74], [-3.32, 0.0, 12.81], [-3.32, 2.77, 12.86], [-1.66, 2.38, 13.78], [-1.66, 0.5, 13.9], [-1.66, 2.96, 15.56], [-1.66, 4.84, 15.67], [-3.32, 0.31, 16.6], [-3.32, 2.47, 16.65], [-3.32, 0.0, 18.72], [-3.32, 2.77, 18.77], [-1.66, 2.38, 19.7], [-1.66, 0.5, 19.82], [-1.66, 2.96, 21.47], [-1.66, 4.84, 21.59], [-3.32, 0.31, 22.52], [-3.32, 2.47, 22.56], [-3.32, 0.01, 24.66], [-3.32, 2.78, 24.7], [-1.65, 2.37, 25.62], [-1.65, 0.49, 25.72], [-1.6, 2.88, 27.43], [-1.61, 4.76, 27.42], [-3.24, 0.26, 28.52], [-3.35, 2.48, 28.56], [-3.33, 4.9, 6.99], [-3.33, 7.8, 7.02], [-1.67, 7.37, 7.85], [-1.67, 5.45, 8.0], [-1.67, 7.9, 9.67], [-1.67, 9.78, 9.79], [-3.33, 5.24, 10.69], [-3.33, 7.41, 10.74], [-3.32, 4.94, 12.81], [-3.32, 7.71, 12.86], [-1.66, 7.31, 13.78], [-1.66, 5.43, 13.9], [-1.66, 7.9, 15.56], [-1.66, 9.78, 15.67], [-3.32, 5.24, 16.6], [-3.32, 7.4, 16.65], [-3.32, 4.94, 18.72], [-3.32, 7.71, 18.77], [-1.66, 7.31, 19.7], [-1.66, 5.43, 19.82], [-1.66, 7.9, 21.47], [-1.66, 9.78, 21.59], [-3.32, 5.24, 22.52], [-3.32, 7.4, 22.56], [-3.34, 4.94, 24.65], [-3.32, 7.7, 24.68], [-1.63, 7.3, 25.55], [-1.64, 5.41, 25.69], [-1.58, 7.92, 27.29], [-1.6, 9.8, 27.51], [-3.19, 5.18, 28.43], [-3.25, 7.34, 28.24], [-0.01, 9.84, 6.99], [-0.01, 2.86, 7.02], [-8.31, 2.43, 7.85], [-8.31, 0.51, 8.0], [-8.31, 2.97, 9.67], [-8.31, 4.84, 9.79], [-0.0, 0.31, 10.69], [-0.0, 2.47, 10.74], [0.0, 0.0, 12.81], [0.0, 2.77, 12.86], [-8.3, 2.38, 13.78], [-8.3, 0.5, 13.9], [-8.3, 2.96, 15.56], [-8.3, 4.84, 15.67], [0.0, 0.31, 16.6], [0.0, 2.47, 16.65], [0.0, 0.0, 18.72], [0.0, 2.77, 18.77], [-8.3, 2.38, 19.7], [-8.3, 0.5, 19.82], [-8.3, 2.96, 21.47], [-8.3, 4.84, 21.59], [0.0, 0.31, 22.52], [0.0, 2.47, 22.56], [-0.0, 0.01, 24.61], [-0.0, 2.79, 24.68], [-8.31, 2.43, 25.64], [-8.31, 0.55, 25.66], [-8.34, 2.96, 27.46], [-8.37, 4.86, 27.57], [-9.88, 0.27, 28.54], [-9.96, 2.47, 28.62], [-0.01, 4.9, 6.99], [-0.01, 7.8, 7.02], [-8.31, 7.37, 7.85], [-8.31, 5.45, 8.0], [-8.31, 7.9, 9.67], [-8.31, 9.78, 9.79], [-0.0, 5.24, 10.69], [-0.0, 7.41, 10.74], [0.0, 4.94, 12.81], [0.0, 7.71, 12.86], [-8.3, 7.31, 13.78], [-8.3, 5.43, 13.9], [-8.3, 7.9, 15.56], [-8.3, 9.78, 15.67], [0.0, 5.24, 16.6], [0.0, 7.4, 16.65], [0.0, 4.94, 18.72], [0.0, 7.71, 18.77], [-8.3, 7.31, 19.7], [-8.3, 5.43, 19.82], [-8.3, 7.9, 21.47], [-8.3, 9.78, 21.59], [0.0, 5.24, 22.52], [0.0, 7.4, 22.56], [-9.95, 4.92, 24.61], [-9.96, 7.7, 24.63], [-8.32, 7.28, 25.55], [-8.31, 5.4, 25.75], [-8.37, 7.93, 27.25], [-8.34, 9.8, 27.38], [-0.1, 5.27, 28.54], [-9.95, 7.48, 28.5], [-9.97, 7.62, 40.34], [-2.99, 8.61, 40.87], [-2.99, 8.61, 37.76], [-9.97, 7.62, 37.43], [-9.97, 7.62, 34.5], [-2.96, 8.66, 34.57], [-2.59, 9.45, 30.56], [-0.04, 7.62, 31.52], [-5.98, 9.6, 40.34], [-8.97, 0.72, 40.87], [-8.97, 0.71, 37.76], [-5.98, 9.59, 37.43], [-5.99, 9.53, 34.5], [-8.97, 0.68, 34.55], [-8.13, 9.77, 30.29], [-5.4, 9.51, 31.58], [-7.98, 3.68, 40.34], [-1.0, 4.66, 40.87], [-1.0, 4.66, 37.76], [-7.98, 3.67, 37.43], [-8.03, 3.6, 34.46], [-1.0, 4.7, 34.54], [-1.84, 5.39, 30.27], [-8.08, 2.87, 31.3], [-3.99, 5.65, 40.34], [-6.98, 6.64, 40.87], [-6.98, 6.63, 37.76], [-3.99, 5.65, 37.43], [-3.99, 5.72, 34.49], [-7.02, 6.59, 34.56], [-7.41, 5.72, 30.61], [-4.57, 5.76, 31.58], [-2.0, 1.7, 40.34], [-4.99, 2.69, 40.87], [-4.98, 2.68, 37.76], [-2.0, 1.7, 37.43], [-1.95, 1.76, 34.46], [-4.99, 2.69, 34.68], [-5.0, 2.7, 31.76], [-1.93, 2.43, 31.32]], "largest_force_eV_per_A": 0.031}, "notes_on_the_results": {"warnings": ["The slab of ScAlN₂ carries a field, by which its levels are put 0.24 eV lower at the interface than in its middle. The values are less sure for that.", "The joined cell has rearranged, moving an atom of Ho in HoTe by 1.7 Å, and another search could end elsewhere."]}, "run_times": ["structure search with the learned potential PET-MAD and D3 (232 atoms): 546 s on 16 vCPUs (AMD EPYC).", "r²SCAN+rVV10 potentials and edges of a bulk crystal in our DFT code (8 atoms): 4 s on 16 vCPUs (AMD EPYC).", "HSE06 band edges of a bulk crystal in our DFT code (8 atoms): 5 s on 16 vCPUs (AMD EPYC).", "r²SCAN+rVV10 relaxation of a slab in our DFT code, 3 runs (40 to 232 atoms): 52 to 1,206 s each on 16 vCPUs (AMD EPYC, Intel Xeon).", "r²SCAN+rVV10 single point of a slab in our DFT code (232 atoms): 654 s on 60 vCPUs (Intel Xeon).", "r²SCAN+rVV10 single point of a slab in our DFT code, 2 runs (40 to 192 atoms): 58 to 252 s each on 16 vCPUs (Intel Xeon)."]}